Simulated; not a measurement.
{"material": "amorphous Si₉₄Mg₆ oxide", "family": "silicate, aluminate and oxynitride glasses", "design": {"Al": 0, "Mg": 6, "Sr": 0, "La": 0, "Y": 0, "Sc": 0, "Ta": 0, "Ti": 0, "nitrogen": 0}, "nominal_atomic_percent": {"Si": 31.97, "Mg": 2.04, "O": 65.99}, "method": "One small cell of this glass, which a learned potential quenched from the melt. r²SCAN in the DFT code relaxed the atoms without spin, in a cell whose volume the potential had set, and HSE06 was run on the result. A gap lies between a cell's highest filled and lowest empty levels at Γ, so tail and defect states count. The formation energy is from the elements' crystals and O₂ and N₂ molecules, with no correction. The quench is many orders of magnitude faster than any real melt's, and the glass has no hydrogen or pores, so a deposited film may be denser or lighter. This composition may crystallise or unmix when it is really melted.", "check_against_measurements": "None of these values has been checked against measurements.", "atoms_in_the_cell": {"Mg": 2, "O": 52, "Si": 25}, "shows_crystalline_order": false, "formation_energy_ev_per_atom": -2.901, "r2scan_gap_ev": 4.642, "hse06_gap_ev": 5.746, "relaxation": {"converged": true, "steps": 5, "energy_change_ev": -0.078, "largest_force_left_ev_per_angstrom": 0.046}, "structure_from_the_learned_potential": {"cubic_cell_side_angstrom": 10.576, "positions_angstrom": {"Mg": [[2.264, 5.315, 0.367], [3.886, 5.753, 3.593]], "O": [[1.989, 8.526, 5.86], [10.135, 9.232, 5.219], [0.703, 7.034, 0.844], [0.41, 6.568, 8.866], [3.639, 6.829, 10.375], [2.119, 1.938, 2.824], [4.51, 2.114, 8.68], [0.768, 4.559, 7.073], [1.424, 1.115, 0.544], [8.574, 9.632, 3.152], [7.033, 4.904, 9.272], [6.941, 4.682, 6.453], [5.986, 9.638, 2.3], [3.996, 9.762, 4.112], [5.548, 4.941, 4.086], [6.503, 2.633, 5.062], [4.603, 8.579, 6.255], [0.055, 0.708, 3.658], [6.049, 0.1, 5.311], [9.109, 0.495, 8.793], [5.924, 8.137, 0.191], [3.79, 0.475, 6.643], [0.782, 7.546, 3.627], [3.117, 7.111, 7.809], [9.723, 8.74, 9.942], [0.829, 3.072, 4.798], [2.094, 1.285, 8.723], [8.503, 0.773, 5.179], [8.143, 4.354, 3.967], [2.593, 2.766, 6.729], [0.003, 6.868, 6.173], [10.524, 2.037, 7.009], [4.368, 9.066, 9.032], [8.247, 2.925, 8.034], [1.813, 8.578, 9.634], [2.19, 5.631, 2.336], [10.411, 2.548, 9.554], [8.109, 10.387, 0.71], [7.239, 9.349, 9.025], [8.988, 5.494, 7.727], [7.144, 1.185, 2.981], [3.307, 10.158, 1.751], [10.053, 3.022, 2.562], [4.371, 7.674, 2.235], [3.312, 6.377, 5.245], [2.087, 3.624, 10.203], [3.92, 1.915, 0.841], [9.995, 5.591, 2.566], [6.083, 2.986, 0.096], [8.037, 4.352, 1.253], [5.681, 5.57, 0.892], [5.63, 0.356, 10.282]], "Si": [[10.506, 5.884, 7.447], [7.749, 4.477, 7.85], [3.29, 1.64, 7.677], [4.425, 9.339, 2.619], [9.009, 4.3, 2.587], [3.293, 7.579, 6.239], [0.431, 7.778, 9.967], [1.394, 2.221, 9.903], [4.969, 7.017, 0.809], [9.542, 1.981, 8.314], [1.033, 3.105, 6.405], [5.017, 1.861, 10.223], [6.746, 4.452, 0.244], [7.451, 10.346, 2.204], [6.733, 4.241, 4.86], [0.612, 8.012, 5.195], [2.702, 1.106, 1.54], [5.788, 9.413, 9.74], [0.615, 2.213, 3.433], [4.59, 10.064, 5.615], [7.028, 1.2, 4.637], [0.776, 6.449, 2.425], [8.585, 9.907, 9.781], [3.222, 7.941, 9.164], [9.478, 10.37, 4.312]]}}, "structure_relaxed_by_dft": {"cubic_cell_side_angstrom": 10.576, "positions_angstrom": {"Mg": [[2.258, 5.317, 0.363], [3.837, 5.629, 3.69]], "O": [[1.984, 8.543, 5.851], [10.126, 9.224, 5.207], [0.7, 7.013, 0.837], [0.414, 6.58, 8.86], [3.647, 6.855, 10.38], [2.121, 1.952, 2.814], [4.525, 2.105, 8.663], [0.799, 4.569, 7.074], [1.414, 1.121, 0.537], [8.588, 9.645, 3.128], [7.06, 4.903, 9.282], [6.938, 4.67, 6.464], [5.987, 9.658, 2.301], [3.982, 9.746, 4.111], [5.546, 4.901, 4.09], [6.491, 2.609, 5.088], [4.579, 8.561, 6.256], [0.066, 0.718, 3.68], [6.042, 0.068, 5.299], [9.123, 0.507, 8.789], [5.931, 8.158, 0.187], [3.795, 0.472, 6.633], [0.796, 7.525, 3.631], [3.086, 7.128, 7.816], [9.715, 8.747, 9.944], [0.848, 3.094, 4.792], [2.107, 1.303, 8.715], [8.496, 0.757, 5.171], [8.141, 4.32, 3.984], [2.619, 2.769, 6.707], [0.014, 6.865, 6.167], [10.546, 2.051, 7.004], [4.373, 9.086, 9.024], [8.267, 2.927, 8.035], [1.809, 8.592, 9.653], [2.18, 5.609, 2.342], [10.433, 2.569, 9.546], [8.091, 10.396, 0.695], [7.237, 9.364, 9.006], [9.003, 5.484, 7.725], [7.145, 1.189, 2.989], [3.321, 10.171, 1.742], [10.059, 3.023, 2.567], [4.379, 7.682, 2.231], [3.245, 6.342, 5.286], [2.113, 3.627, 10.194], [3.898, 1.919, 0.817], [9.986, 5.588, 2.567], [6.064, 2.996, 0.101], [8.016, 4.351, 1.277], [5.672, 5.584, 0.884], [5.629, 0.362, 10.28]], "Si": [[10.517, 5.884, 7.441], [7.763, 4.472, 7.847], [3.296, 1.641, 7.664], [4.428, 9.346, 2.619], [9.002, 4.291, 2.611], [3.264, 7.573, 6.238], [0.429, 7.778, 9.968], [1.411, 2.234, 9.897], [4.974, 7.042, 0.813], [9.568, 1.999, 8.312], [1.057, 3.118, 6.4], [5.004, 1.866, 10.213], [6.75, 4.454, 0.247], [7.455, 10.365, 2.202], [6.726, 4.214, 4.871], [0.608, 8.009, 5.19], [2.688, 1.107, 1.529], [5.793, 9.427, 9.736], [0.618, 2.22, 3.442], [4.582, 10.043, 5.613], [7.018, 1.185, 4.645], [0.774, 6.437, 2.432], [8.581, 9.922, 9.768], [3.219, 7.964, 9.165], [9.475, 10.371, 4.304]]}}, "run_times": ["a learned potential's quench at 7 K/ps in LAMMPS, 4 melts to a run, 4 runs (400 atoms): 2,700 to 3,580 s each on 4 vCPUs (AMD EPYC, Intel Xeon).", "a learned potential's quench of 6 small cells in LAMMPS (79 atoms): 236 s on 4 vCPUs (AMD EPYC).", "r²SCAN relaxation, 6 runs (79 to 80 atoms): 31 to 127 s each on 16 vCPUs (AMD EPYC, Intel Xeon).", "r²SCAN single point, 6 runs (79 to 80 atoms): 6 to 15 s each on 16 vCPUs (AMD EPYC, Intel Xeon).", "HSE06 single point, 6 runs (79 to 80 atoms): 15 to 91 s each on 16 vCPUs (AMD EPYC, Intel Xeon)."]}